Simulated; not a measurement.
{"material": "C2/m SrBi₂O₄(100) on Fd-3m ZnGa₂O₄(110)", "family": "junctions of semiconductors and insulators", "design": {"substrate": "ZnGa2O4", "film": "SrBi2O4", "fit": 1}, "method": "One abrupt interface between two stoichiometric slabs in vacuum, at 0 K, with the film strained to the substrate. Indices are on the axes of each space group's standard setting. Each crystal was relaxed beforehand in r²SCAN+rVV10 in VASP. The learned potential PET-MAD ranked its faces and endings, and with D3 chose the arrangement, and but for magnetic metals and some other magnets set the film's thinning and inner displacements and each slab's far face, which DFT holds as they are. r²SCAN+rVV10 in our DFT code (PAW, 480 eV, dipole correction) relaxed up to 6 Å on each side of the interface, and the same atoms of each slab alone, for up to three pairs of endings. The values are those of the pair with the highest work of separation less the cost of its two cuts, which is the potential's less what the bare slabs gain in DFT. Band edges are those of the unstrained bulk crystals in HSE06, plus any spin–orbit shift from r²SCAN in VASP, lined up by the atoms' potentials in each slab's middle, and followed to the interface along any field there.", "check_against_measurements": {"summary": "The valence offsets were compared with published measurements on 103 pairs, whatever face was measured, and the conduction offsets on 40, many of them derived from measured gaps. They were 0.91 and 0.93 eV off (root mean square). Half of the valence offsets were within 0.38 eV, but 19 missed by over 1 eV, and the worst by 3.9 eV. Sorted afterwards, those with a face that is said to be made neutral by a partly filled plane, or with a warning of a field, did no better than predicting no change, and those with a gap of over 6 eV were about 1.2 eV off. The work and the dipole are unchecked. About a fifth of the library was added after this comparison: most of its magnets, ordered alloys and semimetals, every crystal of over 24 atoms, and those with Pr, Nd or a noble gas.", "properties": {"valence offset": {"bar": "missed, with a mean error in a change of 0.92 eV, against a bar of 0.35 and 1.76 for predicting no change", "least_change_taken_as_resolved": "0.95 eV"}, "conduction offset": {"bar": "missed, with a mean error in a change of 0.70 eV, against a bar of 0.35 and 1.42 for predicting no change", "least_change_taken_as_resolved": "0.95 eV"}}}, "known_limit": "Our DFT code often warns that a k-mesh, which is shifted off Γ, lacks the crystal's symmetry. For 107 bulk crystals with that warning, the HSE06 gaps were within 0.1 eV of VASP's. Its effect on the slabs is untested.", "warnings": ["Nothing tests how far the two crystals would react in time, or whether this interface could be grown. Other faces, endings or oxygen contents can give very different values."], "caution": "Some of these results are doubtful; see the notes after them.", "substrate": {"formula": "ZnGa2O4", "space_group": "Fd-3m", "lattice_lengths_A": [8.322, 8.322, 8.322], "face": "(110)", "cells_in_the_ending": 1, "outer_planes_before_relaxing": "GaO₂, Zn₂Ga₂O₄ at 1.6 Å, Ga₂O₄ at 3.1 Å (the cut goes through a plane of Ga₂O₄, and leaves it partly filled, with GaO₂)", "on_the_relaxed_bare_face": "each element's outermost atom lies at a depth of 0.0 Å for O, 0.4 Å for Ga and 1.4 Å for Zn", "hse06_gap_eV": 4.42, "r2scan_rvv10_gap_without_spin_orbit_coupling_eV": 3.2, "spin_orbit_coupling_included": true, "bare_ionisation_energy_eV": 8.62, "bare_electron_affinity_eV": 4.2}, "film": {"formula": "SrBi2O4", "space_group": "C2/m", "lattice_lengths_A": [19.207, 4.337, 6.036], "face": "(100)", "cells_in_the_ending": 1, "outer_planes_before_relaxing": "BiO₂, Bi at 0.4 Å, O at 1.9 Å, O at 2.5 Å", "on_the_relaxed_bare_face": "each element's outermost atom lies at a depth of 0.0 Å for Bi, 0.3 Å for O and 3.1 Å for Sr", "note": "The lattice lengths are the unstrained crystal's, and the bare levels the strained film's.", "hse06_gap_eV": 3.53, "r2scan_rvv10_gap_without_spin_orbit_coupling_eV": 2.99, "spin_orbit_coupling_included": true, "bare_ionisation_energy_eV": 5.41, "bare_electron_affinity_eV": 1.88}, "fit": "2 cells of SrBi₂O₄(100) on 1 of ZnGa₂O₄(110), with [001] along [1-10], in 49.0 Å² and 154 atoms; the film is strained by −2.5% and −4.1% in the plane and +2.6% along its normal", "values": {"valence_offset_eV": 1.95, "conduction_offset_eV": 1.07, "work_of_separation_J_per_m2": 0.84, "shortest_distance_across_A": 1.91, "interface_dipole_eV": -1.25, "alignment": "staggered (type II), with the lower conduction edge in ZnGa₂O₄ and the higher valence edge in SrBi₂O₄"}, "standard_errors": {}, "definitions": {"valence_offset_eV": "The film's valence edge less the substrate's.", "conduction_offset_eV": "The film's conduction edge less the substrate's.", "work_of_separation_J_per_m2": "The energy to part the interface into two relaxed slabs, with the film still strained.", "shortest_distance_across_A": "The shortest distance between an atom of the substrate and one of the film.", "interface_dipole_eV": "How far joining raises the film's levels against the substrate's, from where a common vacuum level puts them."}, "search": ["the learned potential PET-MAD, with D3's dispersion, relaxed 32 placings, and has a work of separation of 0.86 J/m² for this one", "ZnGa₂O₄ ends, before relaxing and in one cell of its face, in GaO₂, Zn₂Ga₂O₄ at 1.6 Å, Ga₂O₄ at 3.1 Å (the cut goes through a plane of Ga₂O₄, and leaves it partly filled, with GaO₂)", "SrBi₂O₄ ends, before relaxing and in one cell of its face, in BiO₂, Bi at 0.4 Å, O at 1.9 Å, O at 2.5 Å"], "other_endings": [], "bonding": "shortest distance across 1.91 Å (O–Ga, the film's atom first); contacts within 1.17 times their covalent radii and 0.7 Å of both atoms' shortest: O–Ga 2.0 per nm² at 1.91 Å", "structure": {"cell_A": [[5.885, 0.0, 0.0], [0.0, 8.322, 0.0], [0.0, 0.0, 53.76]], "symbols": "O Ga O Zn Zn Ga Ga O O O O O O Ga Ga O O Zn Zn Ga Ga O O O O O O Ga Ga O O Zn Zn Ga Ga O O O O O O Ga Ga O O Zn Zn Ga Ga O O O O O O Ga Ga O O Zn Zn Ga Ga O O O O O O Ga Ga O O Zn Zn Ga Ga O O O O O O Ga Ga O O Zn Zn Ga Ga O O O O O Ga O Bi O O Bi O O Sr Sr O O Bi O O Bi Bi O O Bi O O Sr Sr O O Bi O O Bi Bi O O Bi O O Sr Sr O O Bi O O Bi Bi O O Bi O O Sr Sr O O Bi O O Bi", "substrate_atoms": 98, "positions_from_the_learned_potential_A": [[2.95, 4.87, 7.15], [2.95, 3.18, 7.57], [2.94, 1.29, 7.53], [2.94, 6.18, 8.54], [5.88, 3.94, 9.16], [1.6, 0.92, 8.93], [4.28, 0.91, 8.94], [4.34, 2.92, 8.91], [4.46, 7.41, 8.86], [1.55, 2.93, 8.9], [1.43, 7.41, 8.85], [2.94, 1.16, 10.3], [0.0, 0.96, 10.04], [0.0, 7.22, 10.11], [2.94, 3.12, 10.39], [2.94, 5.07, 10.42], [0.0, 5.3, 10.43], [5.88, 2.03, 11.75], [2.94, 8.23, 11.83], [4.4, 5.24, 11.77], [1.49, 5.24, 11.77], [1.31, 7.18, 11.75], [1.58, 3.22, 11.79], [4.57, 7.18, 11.75], [4.31, 3.22, 11.79], [0.0, 5.3, 13.1], [2.94, 5.11, 13.1], [2.94, 3.12, 13.23], [0.0, 7.28, 13.23], [0.0, 0.95, 13.37], [2.94, 1.14, 13.37], [2.94, 6.24, 14.7], [0.0, 4.16, 14.7], [1.47, 1.04, 14.7], [4.41, 1.04, 14.7], [4.28, 3.03, 14.7], [4.55, 7.38, 14.7], [1.61, 3.03, 14.7], [1.34, 7.38, 14.7], [2.94, 1.14, 16.04], [0.0, 0.95, 16.04], [0.0, 7.28, 16.17], [2.94, 3.12, 16.17], [2.94, 5.11, 16.31], [0.0, 5.3, 16.31], [0.0, 2.08, 17.64], [2.94, 0.0, 17.64], [4.41, 5.2, 17.64], [1.47, 5.2, 17.64], [1.34, 7.19, 17.64], [1.61, 3.22, 17.64], [4.55, 7.19, 17.64], [4.28, 3.22, 17.64], [0.0, 5.3, 18.98], [2.94, 5.11, 18.98], [2.94, 3.12, 19.12], [0.0, 7.28, 19.12], [0.0, 0.95, 19.25], [2.94, 1.14, 19.25], [2.94, 6.24, 20.59], [0.0, 4.16, 20.59], [1.47, 1.04, 20.59], [4.41, 1.04, 20.59], [4.28, 3.03, 20.59], [4.55, 7.38, 20.59], [1.61, 3.03, 20.59], [1.34, 7.38, 20.59], [2.94, 1.14, 21.92], [0.0, 0.95, 21.92], [0.0, 7.28, 22.06], [2.94, 3.12, 22.06], [2.94, 5.11, 22.19], [0.0, 5.3, 22.19], [5.88, 2.05, 23.51], [2.94, 8.23, 23.44], [4.4, 5.23, 23.51], [1.48, 5.23, 23.51], [1.31, 7.18, 23.54], [1.58, 3.23, 23.53], [4.57, 7.18, 23.55], [4.3, 3.23, 23.53], [0.0, 5.28, 24.87], [2.95, 5.09, 24.86], [2.94, 3.14, 24.95], [5.88, 7.22, 25.14], [5.87, 1.0, 25.24], [2.95, 1.18, 24.97], [2.92, 6.23, 26.58], [0.03, 3.9, 26.11], [1.6, 0.92, 26.32], [4.27, 0.91, 26.34], [4.33, 2.94, 26.48], [4.49, 7.4, 26.44], [1.59, 2.93, 26.46], [1.38, 7.42, 26.42], [2.93, 1.17, 27.7], [2.98, 3.17, 27.86], [2.82, 4.98, 27.99], [1.41, 7.13, 46.61], [2.08, 5.04, 46.21], [3.53, 7.13, 46.31], [4.27, 5.04, 46.05], [0.64, 7.13, 44.71], [4.09, 0.89, 44.04], [1.69, 5.04, 43.51], [4.82, 7.13, 42.82], [2.41, 7.12, 42.27], [5.83, 5.06, 41.64], [2.25, 7.12, 40.25], [2.98, 5.04, 39.97], [4.43, 7.14, 40.08], [5.13, 0.9, 39.72], [2.01, 5.05, 36.79], [2.7, 7.13, 36.43], [4.15, 5.06, 36.55], [4.88, 7.15, 36.25], [1.3, 0.88, 34.87], [4.73, 7.14, 34.24], [2.33, 7.13, 33.66], [5.44, 5.05, 32.99], [3.06, 4.99, 32.54], [0.65, 7.14, 31.71], [2.77, 0.82, 30.45], [3.58, 7.13, 30.4], [4.96, 5.0, 30.37], [5.64, 7.1, 29.85], [1.41, 2.96, 46.61], [2.08, 0.88, 46.21], [3.53, 2.96, 46.31], [4.27, 0.88, 46.05], [0.64, 2.97, 44.71], [4.09, 5.05, 44.04], [1.69, 0.88, 43.51], [4.82, 2.97, 42.82], [2.41, 2.96, 42.27], [5.83, 0.9, 41.64], [2.25, 2.96, 40.25], [2.98, 0.88, 39.97], [4.43, 2.97, 40.08], [5.13, 5.06, 39.72], [2.01, 0.89, 36.79], [2.7, 2.97, 36.43], [4.15, 0.9, 36.55], [4.88, 2.98, 36.25], [1.3, 5.04, 34.87], [4.74, 2.97, 34.25], [2.31, 2.97, 33.71], [5.45, 0.89, 32.97], [3.06, 0.97, 32.47], [0.56, 2.95, 31.77], [2.74, 5.13, 30.49], [3.42, 2.97, 29.71], [4.97, 0.93, 30.26], [5.7, 2.99, 29.87]], "relaxed_positions_A": [[2.95, 4.87, 7.15], [2.95, 3.18, 7.57], [2.94, 1.29, 7.53], [2.94, 6.18, 8.54], [5.88, 3.94, 9.16], [1.6, 0.92, 8.93], [4.28, 0.91, 8.94], [4.34, 2.92, 8.91], [4.46, 7.41, 8.86], [1.55, 2.93, 8.9], [1.43, 7.41, 8.85], [2.94, 1.16, 10.3], [0.0, 0.96, 10.04], [0.0, 7.22, 10.11], [2.94, 3.12, 10.39], [2.94, 5.07, 10.42], [0.0, 5.3, 10.43], [5.88, 2.03, 11.75], [2.94, 8.23, 11.83], [4.4, 5.24, 11.77], [1.49, 5.24, 11.77], [1.31, 7.18, 11.75], [1.58, 3.22, 11.79], [4.57, 7.18, 11.75], [4.31, 3.22, 11.79], [0.0, 5.3, 13.1], [2.94, 5.11, 13.1], [2.94, 3.12, 13.23], [0.0, 7.28, 13.23], [0.0, 0.95, 13.37], [2.94, 1.14, 13.37], [2.94, 6.24, 14.7], [0.0, 4.16, 14.7], [1.47, 1.04, 14.7], [4.41, 1.04, 14.7], [4.28, 3.03, 14.7], [4.55, 7.38, 14.7], [1.61, 3.03, 14.7], [1.34, 7.38, 14.7], [2.94, 1.14, 16.04], [0.0, 0.95, 16.04], [0.0, 7.28, 16.17], [2.94, 3.12, 16.17], [2.94, 5.11, 16.31], [0.0, 5.3, 16.31], [0.0, 2.08, 17.64], [2.94, 0.0, 17.64], [4.41, 5.2, 17.64], [1.47, 5.2, 17.64], [1.34, 7.19, 17.64], [1.61, 3.22, 17.64], [4.55, 7.19, 17.64], [4.28, 3.22, 17.64], [0.0, 5.3, 18.98], [2.94, 5.11, 18.98], [2.94, 3.12, 19.12], [0.0, 7.28, 19.12], [0.0, 0.95, 19.25], [2.94, 1.14, 19.25], [2.94, 6.24, 20.59], [0.0, 4.16, 20.59], [1.47, 1.04, 20.59], [4.41, 1.04, 20.59], [4.28, 3.03, 20.59], [4.55, 7.38, 20.59], [1.61, 3.03, 20.59], [1.34, 7.38, 20.59], [2.94, 1.14, 21.92], [0.0, 0.95, 21.92], [0.0, 7.28, 22.06], [2.94, 3.12, 22.06], [2.94, 5.11, 22.19], [0.0, 5.3, 22.19], [5.88, 2.06, 23.53], [2.94, 8.24, 23.46], [4.41, 5.23, 23.52], [1.48, 5.23, 23.52], [1.31, 7.18, 23.53], [1.59, 3.23, 23.52], [4.57, 7.18, 23.53], [4.3, 3.23, 23.52], [0.0, 5.28, 24.86], [2.94, 5.09, 24.86], [2.95, 3.14, 24.96], [5.88, 7.22, 25.14], [5.87, 0.99, 25.23], [2.95, 1.18, 24.97], [2.92, 6.23, 26.6], [0.03, 3.92, 26.15], [1.6, 0.93, 26.32], [4.28, 0.92, 26.34], [4.33, 2.95, 26.47], [4.48, 7.4, 26.42], [1.59, 2.93, 26.44], [1.39, 7.42, 26.4], [2.93, 1.17, 27.69], [2.98, 3.16, 27.87], [2.79, 4.97, 27.98], [1.4, 7.11, 46.63], [2.08, 5.03, 46.23], [3.53, 7.11, 46.34], [4.27, 5.03, 46.07], [0.64, 7.11, 44.73], [4.09, 0.88, 44.06], [1.68, 5.03, 43.53], [4.82, 7.12, 42.84], [2.41, 7.11, 42.29], [5.83, 5.05, 41.67], [2.25, 7.1, 40.28], [2.98, 5.03, 39.99], [4.43, 7.12, 40.11], [5.12, 0.88, 39.74], [2.01, 5.04, 36.82], [2.7, 7.12, 36.45], [4.15, 5.05, 36.57], [4.88, 7.13, 36.28], [1.3, 0.87, 34.89], [4.73, 7.13, 34.26], [2.33, 7.12, 33.71], [5.43, 5.04, 33.01], [3.06, 4.98, 32.56], [0.66, 7.13, 31.72], [2.76, 0.81, 30.49], [3.57, 7.12, 30.43], [4.96, 4.98, 30.38], [5.62, 7.09, 29.87], [1.4, 2.95, 46.63], [2.08, 0.87, 46.23], [3.53, 2.95, 46.34], [4.27, 0.87, 46.07], [0.64, 2.95, 44.73], [4.09, 5.04, 44.06], [1.68, 0.87, 43.53], [4.82, 2.96, 42.84], [2.41, 2.95, 42.29], [5.83, 0.88, 41.67], [2.25, 2.94, 40.28], [2.98, 0.87, 39.99], [4.43, 2.96, 40.11], [5.12, 5.05, 39.74], [2.01, 0.87, 36.82], [2.7, 2.96, 36.45], [4.15, 0.89, 36.57], [4.88, 2.97, 36.28], [1.3, 5.03, 34.89], [4.74, 2.95, 34.27], [2.31, 2.96, 33.75], [5.44, 0.88, 33.0], [3.05, 0.95, 32.5], [0.57, 2.94, 31.77], [2.72, 5.12, 30.53], [3.41, 2.96, 29.72], [4.96, 0.93, 30.29], [5.69, 2.97, 29.88]], "largest_force_eV_per_A": 0.051}, "notes_on_the_results": {"warnings": ["ZnGa₂O₄'s bare levels, and so the dipole, are those of its partly filled plane, and may be far from a real surface's. So may the line-up, where the crystals hardly bond."]}, "run_times": ["structure search with the learned potential PET-MAD and D3 (154 atoms): 450 s on 16 vCPUs (AMD EPYC).", "r²SCAN+rVV10 potentials and edges of a bulk crystal in our DFT code, 2 runs (14 atoms): 4 to 9 s each on 16 vCPUs (AMD EPYC).", "HSE06 band edges of a bulk crystal in our DFT code, 2 runs (14 atoms): 13 to 18 s each on 16 vCPUs (AMD EPYC, Intel Xeon).", "r²SCAN+rVV10 relaxation of a slab in our DFT code, 3 runs (56 to 154 atoms): 43 to 446 s each on 16 vCPUs (AMD EPYC, Intel Xeon).", "r²SCAN+rVV10 single point of a slab in our DFT code, 3 runs (56 to 154 atoms): 30 to 267 s each on 16 vCPUs (AMD EPYC, Intel Xeon)."]}